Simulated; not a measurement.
{"formula": "Ti2Pt2Ag", "space_group": "P4/mbm", "property": "plasma frequency and Fermi velocity", "method": {"name": "r²SCAN", "program": "The DFT code and BoltzTraP2 26.3.1", "known_error": "In our tests on 28 metals, its plasma frequencies missed the measured ones by 13% in the median and were mostly too high, most of all in the magnets Fe and FeSn, at 1.7 and 2.6 times the measured."}, "notes": ["BoltzTraP2 interpolated the bands from 324 irreducible k-points. The sums over the Fermi surface are at 300 K, without spin–orbit coupling. The plasma frequency is Drude's, unscreened. All electrons are taken to have one mean free path λ, which isn't calculated. Correlations that make electrons heavier are left out.", "These are the figures of the magnetic order that is given, and can change much with that order."], "caution": "The crystal's structure or ground state is in some doubt; see the notes after the results.", "values": {"plasma_frequency_eV": 3.63, "rms_fermi_velocity_1e5_m_per_s": 3.69, "resistivity_times_mean_free_path_1e-16_ohm_m2": 15.3, "lowest_plasma_frequency_eV": 3.39, "highest_plasma_frequency_eV": 4.05, "resistivity_times_mean_free_path_along_best_axis_1e-16_ohm_m2": 10.3, "resistivity_times_mean_free_path_along_worst_axis_1e-16_ohm_m2": 20.1, "spin_polarisation_of_current_percent": 11}, "structure": {"cell": {"a": 7.597, "c": 2.854}, "sites": [["Ti", "4g", 0.1623, 0.6623, 0], ["Pt", "4h", 0.3662, 0.8662, 0.5], ["Ag", "2b", 0, 0, 0.5]], "relaxed_in": "r²SCAN", "starting_structure": "a guess, made by putting other elements into a known structure and scaling its cell"}, "ground_state": {"method": "r²SCAN", "program": "dft", "energy_above_hull_meV_per_atom": 63, "magnetic_order": "ferromagnetic", "kind_of_order_is_decided_in_this_method": false}, "notes_on_the_results": {"notes": ["The plasma frequency is 3.39 eV in the ab plane and 4.05 along c, with a root mean square of 3.63.", "The resistivity times λ is 20.1 × 10⁻¹⁶ Ω m² in the ab plane and 10.3 along c, with a harmonic mean of 15.3.", "The mean plasma frequency is 2.70 eV for the majority spin and 2.42 eV for the minority spin, which add in squares. In these sums the two spins have 0.42 and 0.19 states per eV and atom, with root-mean-square velocities of 3.32 and 4.39 × 10⁵ m/s. With one relaxation time, the current's spin polarisation is 11%, in favour of the majority spin.", "The remaining notes are on the crystal's structure and ground state.", "The crystal's relaxation moved far from the starting structure.", "The magnetic order is undecided, since the lowest states are too close to rank with confidence. DFT often gives a metal weak moments that the real one lacks, so this one's may not be real."]}, "run_times": {"this_property": ["r²SCAN single point with band energies, 5 runs (10 atoms, 550 k-points, spin-polarised): from 14 s (bands at 60 k-points) to 36 s (bands at 320 k-points) on 16 vCPUs (AMD EPYC), summing to 2.3 min.", "BoltzTraP2, band interpolation and Boltzmann transport, 3 runs (10 atoms, 21 bands): from 7 s (60 irreducible k-points) to 9 s (324 irreducible k-points) on 4 vCPUs (AMD EPYC), summing to 24 s.", "Together these used 39 vCPU-minutes."]}}